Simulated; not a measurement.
{"film": "amorphous In–Ga oxide (In:Ga = 1:1)", "defect": "a doubly ionised oxygen vacancy", "series": "Oxygen vacancies in whole cells of amorphous In–Ga–Zn oxides, from film to film", "method": "Plane-wave PAW DFT in our DFT code, at the one k-point (¼, ¼, ¼) and at the film's own fixed lattice. r²SCAN found the structures, with the middle of a smooth cutoff at 330 eV in the searches and then at 540 eV. HSE06, DD-PBE0 and HISS are single points at those structures, at 510 eV. DD-PBE0 has 1/ε∞ = 0.275 of exact exchange, by the film's calculated ε∞, and HISS is a double range-separated hybrid. An even number of electrons was relaxed without spin, and then tested for a lower magnetic state in r²SCAN, but not in the hybrids. \"HSE06, relaxed\" has each structure converged again in HSE06. The search alone was at the k-point (½, ½, ½). A site is named by the metals about its O in the perfect film. A vacancy's site is the O's place that is left over when all O are matched to those by the least movement. The vacancy was relaxed at every O, and again with each near O halfway into it. Further starts came from a learned potential, which relaxed nine hard shakes at every O, and annealed the 16 lowest sites for 16 ps at up to 900 K. The neutral vacancy was relaxed at every O and about the lowest ionised forms, with metals drawn together, but had no anneal of its own, which may raise the level. A neutral form counts only if it keeps its electrons, though one that gives them to the conduction band may lie lower. A minimum or a hop wasn't kept if its atoms that move over 0.5 Å (16 or more, for a neutral form) form a chain across the cell, and so join their own images. A glass can relax for good when it's disturbed. So at low or limiting minima the defect was undone and the film relaxed, and any gain of over 0.05 eV was added back there, and at each minimum that is nearer to that film than to the first. That test can miss a gain, so a low site may still owe some of its depth to one. It can also find a gain that a form hadn't taken, which puts that form too high. A vacancy's O was put back in its own place and in other holes, 24 of them for the lowest sites. Hops between those minima were then tried in rounds, the likeliest to carry the flow first, by nudged elastic bands, and each saddle was converged and relaxed down both sides. It gets the lesser of their gains, and lies no lower than either. A converged elastic band also joins its own ends, at its top, and a low one that failed to was run longer, with twice the images. A band can step over a narrow saddle or a gain, or pass through a minimum or a hop that spans the cell, and so may join its ends too low. A minimum's chain across the cell was counted from the first film. But once the search had ended, up to two refused minima of charge +2 were tested further, if they lay over 0.05 eV under the lowest and had no chain as counted from a film that had relaxed for good. Each was kept if it stayed that low after more tests for a gain, and also after allowing for its change against plain vacancies in a cell four times as large. A gain that those tests found was also added back at any kept minimum that is nearer to its film than to every earlier one. The long-range barrier is the top of the lowest way that was found from a site to its own periodic image, over the cell's lowest site, without the zero-point energy. The diffusivity D is that of one defect in equilibrium on the whole periodic network, as the mean of three axes. The search aims at the lowest way in any direction, so D is often that of one channel, which repeats from cell to cell. Rates are from harmonic transition-state theory with quantum modes and no thermal expansion, times Skodje and Truhlar's tunnelling factor for a parabolic barrier. A prefactor is one saddle's rate divided by exp(−barrier/kT), so it includes the zero-point energy, which the barrier leaves out. Every method's rate has r²SCAN's prefactor, in which any other mode within 15 cm⁻¹ of zero counts as 15. The modes are the whole cell's, at the search's settings. A site's share of the time includes its vibrations' free energy, and a rate from the lowest site counts only for that site's share. Only the sites and saddles that matter most were converged at 540 eV, and have their own hybrids and modes. The rest keep the search's energies, moved as those moved on average, though a hybrid can reorder them by a few tenths of an eV. A linear fit of ours, of the hybrids' energies to interatomic distances, then picked any further minima of charge +2 that a hybrid might put under the lowest, and up to three of those were converged too. One was passed over if it lay in another relaxed film, or if its own or a neighbour's undoing showed a gain in r²SCAN, or by that fit one of over half its depth in a hybrid. No value is the fit's. It also picked saddles to converge, where their assumed heights made a hybrid's way across seem too low or too high. A step's free energy is never taken as lower than that of either end. Where unconverged minima more than halved D in that way, the weightiest were converged too. A missed hop would make D too low, and a missed deeper site too high. A real film also has rarer and deeper sites than one cell, and other defects that trap, so fewer defects should move more slowly there. A formation energy has the Fermi level at the same method's conduction edge, with the atoms at rest, counts O from ½O₂ and H from ½H₂, and has Kumagai and Oba's correction for a charge's images, as the mean over the cell's converged structures at that charge. The level is the Fermi level at which the lowest forms that were found at the two charges tie, wherever they lie in the cell. It's counted from that edge, so one in the gap is negative. D is the vacancy's, as the net flow of O that it carries, and not a tracer's. D at the edge is for the Fermi level at the conduction edge, if the ionised vacancy freely becomes the cell's lowest neutral one, which is assumed not to move. That one's hops would raise it, and a lower neutral form would lower it. It leaves out the charge +1, and the change in vibrations between those two. In, Ga and Zn count as bonded to O within 2.65, 2.35 and 2.5 Å, and to H within 2.45, 2.2 and 2.25. A bond to O is broken or made if it passes that by 0.15 Å on both sides.", "film's_making": "The film is modelled by 8 cubic, periodic and stoichiometric cells of 180 atoms, with no surface and no hydrogen of their own. A learned potential cooled each from a melt, at 10 K/ps from 1,900 to 700 K, at no pressure. r²SCAN relaxed the cells to zero pressure, though a cube keeps a shear stress of about 1 GPa, and aged them: it put a vacancy (neutral, and +2) or a proton at each O, or a hydride beside each metal atom, relaxed, undid that and relaxed again, and kept any form that was over 0.04 eV lower with no O–O or metal–metal bond. A wider search can still find lower ones. A sputtered or ALD film isn't made so, and its structure may differ.", "known_errors": "An ionised vacancy's change fills much of so small a cell, so one cell's figures are rough. In six cells of different compositions, r²SCAN's search went on with more starts at every O, about 65% more hops and a longer anneal at 1,000 K. That found a lower way across in three, by 0.10 to 0.32 eV, and moved the barrier by 0.13 eV (root mean square; 9%) and D at 300 °C by 0.9 of a decade. In 12 cells the lowest site and the two weightiest saddles were converged again in a cell eight times as large, in r²SCAN at the lower cutoff and with no new search. The heights of 19 saddles moved by 0.27 eV (root mean square; 19% of the mean barrier), and by up to 0.8, while 5 didn't converge. None of those cells was of lowered density. A minimum that is nearer to several relaxed films than to the first takes the greatest of their gains, which may be too much. At the search's own sites every method takes r²SCAN's gain, which the lowest has in about a third of the cells. Some of a site's depth in a hybrid may be a gain of the film's that r²SCAN lacks. The remaining tests were of single hops in such films. At the full cutoff and with opposite finite differences, 12 hops' r²SCAN prefactors moved by 0.08 of a decade (root mean square; 20%), but the harmonic approximation itself wasn't tested. At the same structures, 31 r²SCAN barriers differed in VASP by 0.05 eV (root mean square; 6%). Against the RPA at the same structures, 36 barriers of defects with H were on average 12% lower in r²SCAN, and 7 to 8% in HSE06 and DD-PBE0, while HISS's scattered by 12%. For 24 of bare vacancies, the root mean square difference was 5% in HSE06 and DD-PBE0, 10% in r²SCAN and 14% in HISS.", "lab_check": "We found no measured barrier or rate that is known to be this defect's, so these values are unchecked. Models of films' anneals and transistors' drift that were built on like calculations have missed their tests against measurements.", "cell": {"name": "cell 2", "atoms": "In36 Ga36 O108", "side_Å": 13.21, "film's_density_g/cm³": 6.02, "defects_per_cm³": "4e+20"}, "search": "779 relaxations and 630 tried hops gave 496 minima and 275 saddles that were kept. Of those, 10 sites and 6 tops were converged at 540 eV and kept, which in r²SCAN at 300 °C have 95% of the defect's time and 73% of the resistance. The main ones are given.", "lowest_sites": [{"site": "O 139 (InGa2)", "film's_change": {"furthest_move": "O by 1.46 Å", "move_over_0.5_Å": "15 O, 3 Ga and 2 In", "bonds_broken": "7 In–O and 2 Ga–O", "bonds_made": "10 In–O and 5 Ga–O"}, "over_the_lowest_eV": {"r²SCAN": 0.0, "HSE06": 0.2, "DD-PBE0": 0.29, "HSE06, relaxed": 0.21}, "share_of_the_defect's_time_in_r²SCAN": {"100 °C": "94%", "400 °C": "84%"}, "notes": ["Here or in a minimum beside it the film itself has relaxed for good, for which 0.36 eV, from the search, was added to every method's energy."]}, {"site": "O 163 (In3Ga)", "film's_change": {"furthest_move": "In by 1.44 Å", "move_over_0.5_Å": "2 In and 3 O", "bonds_broken": "4 In–O", "bonds_made": "5 In–O and 2 Ga–O"}, "over_the_lowest_eV": {"r²SCAN": 0.01, "HSE06": 0.2, "DD-PBE0": 0.3, "HISS": 0.83, "HSE06, relaxed": 0.15}, "share_of_the_defect's_time_in_r²SCAN": {"100 °C": "3%", "400 °C": "3%"}}, {"site": "O 126 (In2Ga)", "film's_change": {"furthest_move": "In by 1.53 Å", "move_over_0.5_Å": "1 In and 3 O", "bonds_broken": "3 In–O", "bonds_made": "5 In–O and 2 Ga–O"}, "over_the_lowest_eV": {"r²SCAN": 0.13, "HSE06": 0.0, "DD-PBE0": 0.01, "HISS": 0.1, "HSE06, relaxed": 0.0}, "share_of_the_defect's_time_in_r²SCAN": {"100 °C": "0%", "400 °C": "0%"}, "notes": ["The fit picked this site."]}, {"site": "O 126 (In2Ga)", "film's_change": {"furthest_move": "In by 1.52 Å", "move_over_0.5_Å": "1 In and 2 O", "bonds_broken": "2 In–O", "bonds_made": "4 In–O"}, "over_the_lowest_eV": {"r²SCAN": 0.16, "HSE06": 0.0, "DD-PBE0": 0.0, "HISS": 0.0, "HSE06, relaxed": 0.0}, "share_of_the_defect's_time_in_r²SCAN": {"100 °C": "0%", "400 °C": "0%"}, "notes": ["The fit picked this site."]}], "lowest_way_across_in_r²SCAN": {"steps": 20, "sites": "O 130 (Ga3), O 139 (InGa2), O 92 (InGa2), O 128 (In2Ga), O 105 (In2Ga2), O 163 (In3Ga), O 109 (In2Ga2), O 175 (In3Ga), O 130 (Ga3)"}, "limiting_steps": [{"step": "O moves into the vacancy", "top": "a saddle", "sites": ["In2Ga", "InGa2"], "O_moves_Å": 1.74, "film's_change": {"furthest_move": "O by 1.74 Å", "move_over_0.5_Å": "9 O and 1 In", "bonds_broken": "2 In–O and 1 Ga–O", "bonds_made": "3 In–O and 2 Ga–O"}, "moving_O's_metals": "Ga at 1.87 Å (5 O), Ga at 1.94 Å (5 O), In at 2.19 Å (5 O)", "atoms_within_3.5_Å_of_the_moving_O_xyz": "O 0.00 0.00 0.00; Ga -1.85 -0.16 0.16; Ga 1.01 1.53 -0.63; In 0.71 -2.07 0.05; O -1.42 -2.14 0.02; O 2.22 1.16 0.75; Ga 1.43 0.47 2.25; O -2.03 1.66 0.88; O 1.27 0.98 -2.36; O -0.21 2.93 -0.70; O 2.60 -1.57 -0.67; O -0.16 0.22 3.14; O 2.32 -1.16 2.04; O -2.78 -0.76 1.83", "over_the_lowest_site_eV": {"r²SCAN": 1.16}, "share_of_the_network's_resistance_in_r²SCAN": {"100 °C": "36%", "400 °C": "35%"}, "sets_the_barrier_in": ["HSE06", "DD-PBE0", "HISS", "HSE06, relaxed"], "notes": ["Here or in a minimum beside it the film itself has relaxed for good, for which 0.16 eV, from the search, was added to every method's energy."]}, {"step": "O moves into the vacancy", "top": "a saddle", "sites": ["In3Ga", "Ga3"], "O_moves_Å": 1.74, "film's_change": {"furthest_move": "O by 1.98 Å", "move_over_0.5_Å": "8 O and 1 In", "bonds_broken": "5 In–O and 2 Ga–O", "bonds_made": "10 In–O and 2 Ga–O"}, "moving_O's_metals": "Ga at 1.85 Å (4 O), Ga at 1.93 Å (5 O), Ga at 2.22 Å (6 O), In at 2.42 Å (6 O)", "imaginary_wavenumber_cm⁻¹": 55, "over_the_lowest_site_eV": {"HISS": 1.71, "HSE06, relaxed": 1.15}, "prefactor_from_r²SCAN's_lowest_site_THz": {"100 °C": 0.63, "200 °C": 0.75, "300 °C": 0.83, "400 °C": 0.87}, "share_of_the_network's_resistance_in_r²SCAN": {"100 °C": "33%", "400 °C": "28%"}, "sets_the_barrier_in": ["r²SCAN"]}, {"step": "the film rearranges about the defect", "top": "a saddle", "sites": ["In2Ga2", "Ga3"], "film's_change": {"furthest_move": "O by 1.20 Å", "move_over_0.5_Å": "2 O", "bonds_broken": "1 In–O and 1 Ga–O", "bonds_made": "1 In–O and 2 Ga–O"}, "moving_O's_metals": "Ga at 1.86 Å (4 O), In at 2.04 Å (4 O), In at 2.46 Å (6 O)", "imaginary_wavenumber_cm⁻¹": 137, "over_the_lowest_site_eV": {"HSE06": 1.36, "DD-PBE0": 1.48, "HISS": 2.04, "HSE06, relaxed": 1.28}, "prefactor_from_r²SCAN's_lowest_site_THz": {"100 °C": 18.0, "200 °C": 16.0, "300 °C": 15.0, "400 °C": 14.0}, "share_of_the_network's_resistance_in_r²SCAN": {"100 °C": "5%", "400 °C": "3%"}, "notes": ["Here or in a minimum beside it the film itself has relaxed for good, for which 0.06 eV, from the search, was added to every method's energy."]}], "its_range_across_methods": {"eV": 0.5, "percent_of_their_mean": 38}, "that_barrier_plus_the_lowest_site's_formation_energy_eV": {"r²SCAN": 3.14}, "plainly_relaxed_vacancies_over_the_lowest_site_in_r²SCAN_eV": {"least": 0.06, "median": 1.39}, "level_(+2/0)_between_the_lowest_forms,_from_the_conduction_edge_eV": {"r²SCAN": 0.41, "HSE06": 0.21, "DD-PBE0": -0.17, "HISS": -0.06, "HSE06, relaxed": 0.15}, "diffusivity": {"100 °C": {"log10_of_D_in_cm²/s": {"r²SCAN": -18.3, "HSE06": -17.6, "DD-PBE0": -17.9, "HISS": -21.6, "HSE06, relaxed": -17.1}, "range_in_decades": 4.6, "log10_of_D_at_the_edge": {"r²SCAN": -18.3, "HSE06": -17.6, "DD-PBE0": -22.9, "HISS": -24.9, "HSE06, relaxed": -17.1}}, "200 °C": {"log10_of_D_in_cm²/s": {"r²SCAN": -14.9, "HSE06": -14.2, "DD-PBE0": -14.4, "HISS": -16.9, "HSE06, relaxed": -13.8}, "range_in_decades": 3.1, "log10_of_D_at_the_edge": {"r²SCAN": -14.9, "HSE06": -14.2, "DD-PBE0": -18.2, "HISS": -19.8, "HSE06, relaxed": -13.8}}, "300 °C": {"log10_of_D_in_cm²/s": {"r²SCAN": -12.6, "HSE06": -12.0, "DD-PBE0": -12.2, "HISS": -13.9, "HSE06, relaxed": -11.7}, "range_in_decades": 2.2, "log10_of_D_at_the_edge": {"r²SCAN": -12.6, "HSE06": -12.0, "HSE06, relaxed": -11.7}}, "400 °C": {"log10_of_D_in_cm²/s": {"r²SCAN": -11.1, "HSE06": -10.5, "DD-PBE0": -10.6, "HISS": -11.8, "HSE06, relaxed": -10.2}, "range_in_decades": 1.6, "log10_of_D_at_the_edge": {"r²SCAN": -11.1, "HSE06": -10.5, "DD-PBE0": -13.0, "HISS": -14.0, "HSE06, relaxed": -10.2}}}, "Arrhenius_fit_of_D": {"log10_of_D0_in_cm²/s": {"r²SCAN": -2.0, "DD-PBE0": -1.5, "HISS": 0.3}}, "notes": ["In the search, the defect was undone at 69 minima of charge +2, and gains of up to 0.57 eV were added back at 86 of all 496. Without that, r²SCAN's barrier in the search would be 1.63 eV and not 1.22.", "Of the minima that the fit picked, 3 were converged and kept; 3 were passed over for a likely gain of the film's, which wasn't added back.", "At 1 of these sites and saddles the modes failed, or didn't suit a minimum or a saddle, so the others' stand in.", "At 1 of the converged sites and tops the run in relaxed HSE06 failed or moved away, so the HSE06 single point stands in, plus the others' mean change on relaxing."], "run_times": ["rough r²SCAN relaxations of a search, in our DFT code, 277 runs (180 atoms): 74 to 1,888 s each on 4 vCPUs (AMD EPYC, Intel Xeon).", "rough r²SCAN searches for saddles, from guesses or nudged elastic bands, with their descents, in our DFT code, 330 runs (179 atoms): 208 to 5,588 s each on 4 vCPUs (AMD EPYC, Intel Xeon).", "rough r²SCAN relaxations of a search, in our DFT code, 40 runs (180 atoms): 55 to 902 s each on 8 vCPUs (AMD EPYC, Intel Xeon).", "r²SCAN relaxation and single point, in our DFT code, 10 runs (179 atoms): 192 to 914 s each on 8 vCPUs (AMD EPYC, Intel Xeon).", "single points in HSE06, DD-PBE0, HISS, with the search for lower states, in our DFT code, 16 runs (179 atoms): 43 to 73 s each on one H100.", "HSE06 relaxation and single point, in our DFT code, 10 runs (179 atoms): 21 to 40 s each on one H100.", "the whole cell's rough r²SCAN force constants, by finite differences, in our DFT code, 16 runs (179 atoms): 143 to 267 s each on one H100.", "r²SCAN saddle search and single point, in our DFT code, 6 runs (179 atoms): 220 to 403 s each on 8 vCPUs (AMD EPYC, Intel Xeon).", "HSE06 saddle search and single point, in our DFT code, 6 runs (179 atoms): 36 to 78 s each on one H100.", "the molecule O₂ in each method, in our DFT code (2 atoms): 256 s on 8 vCPUs (AMD EPYC)."]}